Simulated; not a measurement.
{"title": "Te (adatom) + P (top layer) → Te (top layer) + P (adatom), on GaP(110)", "sort": "incorporation of an adatom", "process": "epitaxy on GaP from the vapour, or its doping, pretreatment or contamination", "equation": "Te (adatom) + P (top layer) → Te (top layer) + P (adatom)", "surface": "GaP(110): unreconstructed, and the face of cleavage rather than the usual one of growth. It is clean.", "series": [{"series": "incorporation of an adatom, as the dopant changes (its sublattice: anion sites; crystal: GaP; face: (110); cover: none)", "what_changes": "the dopant", "here": "Te"}, {"series": "incorporation of an adatom, as the crystal changes (dopant: Te; its sublattice: anion sites; face: (110); cover: none)", "what_changes": "the crystal", "here": "GaP"}], "method": {"slab": "The slab has 5 atomic layers, and was built at the bulk's r²SCAN+rVV10 lattice constants. Its lowest layer is held, as is the underside's ending of H. The top's reconstruction and cover were chosen, and weren't tested against others. For this record DFT relaxed all but the 24 held atoms of the slab's 73 (Ga₃₀P₃₀H₁₂Te), in a periodic cell of 11.53 by 10.87 Å at 90° (1.25 nm²) that is 22.5 Å high. Any DFT that went into making the slab beforehand, as for its lattice constants, was done in our DFT code, another plane-wave PAW code.", "dft": "Plane-wave PAW DFT in VASP 6.6.1, with a cutoff of 500 eV, a 2×2 mesh of k-points shifted from Γ by 0.5 and 0.5 of a step, Gaussian smearing of 0.02 eV and a dipole correction. The PAW datasets are VASP's Ga_d, H_GW, P_h and Te, whose projectors are applied in real space on slabs. Structures were converged on r²SCAN+rVV10's own forces, to 0.03 eV/Å unless a doubt says otherwise, by our optimiser, in which a learned potential only chooses the next point. Each energy is then a single point from a fresh start, with its total moment held at a whole number. Where a closed shell on a slab had orbitals that polarise easily, or a narrow gap, a start with opposed moments was tried too, and a triplet if that won, if the gap was narrow or, in r²SCAN+rVV10, if one atom had filled and empty levels close together. A molecule with a small gap was tried at other total moments. Other methods began from r²SCAN+rVV10's moments, and on a slab kept an open shell's total. The lowest state is given, and that search can miss a lower one. The values in HSE06-D3(BJ), rev-vdW-DF2 and RPBE are such single points on r²SCAN+rVV10's structures, and not those methods' own minima or saddles. RPBE has no dispersion term, so can put a state that dispersion binds, as it does a large adsorbed molecule, far too high. The values on a finer k-mesh are single points on the same structures. Short launches in RPBE start each run, seed its spins, and print the charges of r²SCAN+rVV10's orbitals, which they then hold still. Their energies and forces, of which VASP can warn, aren't used.", "search": "Where a state's sites or forms were searched, that was done with the potential PET-MAD (PET-MAD-S 1.6, learned from r²SCAN without spin), with D3(BJ) added. DFT relaxed the lowest few, and its lowest is given, passing over any that were seen to have split or swapped atoms. A lower form may exist."}, "known_errors": ["This sort of energy hasn't been checked against measurements. These checks, and any counts of repeated searches, are from calculations in our DFT code, another code. On our DFT code's structures for 81 cases, VASP's barriers and energies differed from that code's by a mean 0.016 eV in r²SCAN+rVV10 (1.4% of their mean size), by 0.009 eV or less in HSE06-D3(BJ) and RPBE (under 1%), and by 0.031 eV in rev-vdW-DF2 (3%). In the 38 quickest of 64 cases that were repeated whole, r²SCAN+rVV10's values differed by a median 0.013 eV (1%). But three of those searches ended with another path or site, and had values up to fourfold, or 1.5 eV, apart.", "In our DFT code, a finer k-mesh moved barriers and reaction energies by under 0.01 eV on average (under 1%), and by 0.17 eV at most.", "Energies are electronic ones, extrapolated to no smearing, with no zero-point, thermal or entropy terms and no spin–orbit coupling. They hold for this slab and coverage, and the slab's size wasn't varied for this case."], "values": [{"quantity": "incorporation energy", "definition": "The change in energy as an adatom of Te and one P atom of the top layer swap roles, which is negative where that is favoured. Each adatom is in the lowest place that was found near the site, other than those in which it enters the lattice, which can be lower. No path between the two was calculated.", "eV": {"r²SCAN+rVV10": 0.26, "HSE06-D3(BJ)": 0.24, "rev-vdW-DF2": 0.22, "RPBE": 0.25, "r²SCAN+rVV10 on a finer k-mesh": 0.27}, "agreement": "The slab's 3 methods with dispersion agree on the sign, and span 0.04 eV, or 15% of r²SCAN+rVV10's value. RPBE, without dispersion, has the same sign as r²SCAN+rVV10."}], "notes": ["HSE06-D3(BJ)'s exact exchange is on VASP's coarser grid (PRECFOCK = Fast). "], "states": {"about": "All of these are r²SCAN+rVV10's, unless a key names another method. An atom's number is its place in the cell, and a bonded neighbour is any atom within about 1.3 times the sum of the covalent radii, which at a saddle can be a mere contact. A slab's gap and edges are those of the whole thin slab at its k-points, surface states and underside included, so they aren't the material's own. Those points omit Γ, so they can overstate even the slab's gap, and serve only to compare states. The dipole is the whole cell's, and is positive where its positive end is on top. Bader's charges are from VASP's smooth valence density, in basins that critic2 found, and in tests lay up to 0.23 e from those of our DFT code (about 6% of Si's, and 10% of H's). ", "each": [{"state": "Te as an adatom", "formula": "Ga₃₀P₃₀H₁₂Te", "forms_relaxed_by_dft": 3, "bonded_neighbours_Å": {"Te73": "P8 2.49, Ga4 2.91", "P2": "Ga5 2.30, Ga14 2.32, Ga4 2.34"}, "bader_charges_e": {"Te73": -0.18, "P2": -0.76}, "gap_eV": {"r²SCAN+rVV10": 1.76, "HSE06-D3(BJ)": 2.24}, "band_edges_from_the_vacuum_eV": {"r²SCAN+rVV10": {"highest_filled": -5.73, "lowest_empty": -3.96}, "HSE06-D3(BJ)": {"highest_filled": -5.97, "lowest_empty": -3.73}}, "dipole_e_Å": -0.28, "positions_Å": "P2 3.86 1.10 15.16; Ga4 2.13 2.63 14.84; Ga5 5.72 2.37 14.68; P8 3.77 6.57 14.93; Ga14 3.84 -0.06 13.15; Te73 3.58 4.59 16.42"}, {"state": "Te in the top layer, and the P atom that it displaced as an adatom nearby", "formula": "Ga₃₀P₃₀H₁₂Te", "forms_relaxed_by_dft": 7, "bonded_neighbours_Å": {"P73": "P9 2.24, Ga5 2.44, Ga6 2.61", "Te2": "Ga4 2.60, Ga14 2.69, Ga5 2.89"}, "bader_charges_e": {"P73": -0.4, "Te2": -0.49}, "gap_eV": {"r²SCAN+rVV10": 1.61, "HSE06-D3(BJ)": 2.08}, "band_edges_from_the_vacuum_eV": {"r²SCAN+rVV10": {"highest_filled": -5.59, "lowest_empty": -3.97}, "HSE06-D3(BJ)": {"highest_filled": -5.81, "lowest_empty": -3.74}}, "dipole_e_Å": -0.33, "positions_Å": "Te2 3.97 1.41 15.38; Ga4 1.69 2.43 14.67; Ga5 6.37 2.96 14.94; Ga6 9.35 2.77 14.90; P9 7.74 6.35 14.96; Ga14 3.89 -0.09 13.15; P73 7.82 4.47 16.18"}]}, "run_times": ["relaxations with the learned potential PET-MAD and D3(BJ), 2 runs (73 atoms): 70 to 117 s each on 8 vCPUs (AMD EPYC).", "r²SCAN+rVV10 relaxation in VASP, with the learned potential PET-MAD choosing the steps, 10 runs (73 atoms): 628 to 1,803 s each on 32 vCPUs (AMD EPYC, Intel Xeon).", "r²SCAN+rVV10 single point in VASP, after a rough start in RPBE, 12 runs (73 atoms): 516 to 3,812 s each on 32 vCPUs (AMD EPYC, Intel Xeon).", "rev-vdW-DF2 single point in VASP, after a rough start in RPBE, 2 runs (73 atoms): 1,077 to 1,224 s each on 16 vCPUs (AMD EPYC, Intel Xeon).", "RPBE single point in VASP, after a rough start in RPBE, 2 runs (73 atoms): 715 to 938 s each on 16 vCPUs (AMD EPYC, Intel Xeon).", "HSE06-D3(BJ) single point in VASP, after a rough start in RPBE, 2 runs (73 atoms): 8,843 to 9,365 s each on 32 vCPUs (AMD EPYC)."]}